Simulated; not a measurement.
{"material": "A monolayer of HfOCl₂, of NbOI₂'s type, with 180° walls", "method": "Plane-wave PAW DFT in VASP, with static nuclei and no spin or spin–orbit coupling, for a free-standing layer. The layer's type of structure is assumed, and it may never have been made in that form. The FFT grids are set by hand, so that compared runs share them, and VASP warns wherever one is under its accurate size.", "definitions": "The layer has metal–oxygen chains along x, which halogens bridge along y, in a rectangular cell of 8 atoms. Its polar shift is the metals' along x, from midway between their oxygens. The pairing is the difference between the long and short metal–metal distances along y.", "known_errors": ["These walls weren't checked against measurements. Their energy follows the depth of the polar well, which differs widely between the methods."], "notes_on_the_results": {"doubts": ["No result for r²SCAN+rVV10: The layer has no polar well, and so no wall.", "No result for PBEsol: The layer has no polar well, and so no wall.", "No result for LDA: The layer has no polar well, and so no wall."]}, "run_times": ["r²SCAN+rVV10 relaxation in VASP, 4 runs (8 atoms): 185 to 3,966 s each on 16 vCPUs (AMD EPYC).", "PBEsol relaxation in VASP, 2 runs (8 atoms): 153 to 1,123 s each on 16 vCPUs (AMD EPYC).", "LDA relaxation in VASP, 2 runs (8 atoms): 133 to 1,221 s each on 16 vCPUs (AMD EPYC)."]}